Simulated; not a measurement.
{"property": "nucleation of a metal on a surface: a small cluster, flat against heaped", "metal": "Ir", "atoms": 4, "substrate": "bare WC(0001), ending in W", "series": ["Ir clusters on bare WC(0001), ending in W, by the number of atoms", "Clusters of 4 atoms on bare WC(0001), ending in W, by the metal", "Clusters of 4 Ir atoms, by the substrate"], "slab": "The slab was cut from the bulk crystal, with 7 atomic layers, and W outermost on both sides. The lowest 3 are held at the bulk's places. Its cell has 84 atoms.", "method": "Plane-wave PAW DFT, with a dipole correction, a 3×3 k-mesh and 0.15 eV of Gaussian smearing, from which the energies are extrapolated to none. r²SCAN+rVV10 (cutoff 570 eV) chose the structures. RPBE (420 eV) and PBEsol (420 eV) relaxed those again wherever they give a value, with no wider search. All are on r²SCAN+rVV10's lattice. In the DFT code each final energy had a search for lower electronic states with collinear spins, which doesn't try every magnetic order. There is no spin–orbit, zero-point or thermal term, and no vibrations were calculated. The free atom is in each method's lowest state, which needn't be the real atom's.", "search": "The learned potentials PET-MAD-S v1.6.0 and PET-OMat-S v1.0.0 (with D3) and a third one relaxed 466 random, grown and altered starts, and any that split or came within 4.3 Å of its periodic image was dropped. r²SCAN+rVV10 at 450 eV on a 2×2 k-mesh shifted off Γ began to relax 19 of their low structures, and went on with 3, of which 3 had the full settings. A potential also chose some of the relaxations' steps, but every structure here ends on DFT's own forces (at most 0.06 eV/Å, or 0.08 in the other relaxed methods).", "definitions": "A cluster is heaped if an atom sits on top of others, or stands over 1.2 Å above one and clearly further from the slab, so an upright one counts. Any other is called flat, and can be tilted, puckered or even three-dimensional. Either may be a saddle. One under which a bond of the slab has parted counts apart, as reacted. Reactions, alloying and defects weren't searched for. But for their difference, the energies are of the lower of flat and heaped, and a positive binding is a gain.", "known_errors": "This method missed our own marks against measurements. In r²SCAN+rVV10, dimers' binding on metals had a median error of 47% (0.09 eV; always guessing the measured median gives 34%), too strong in 6 of 14, with the right sign in 10 of 11 changes over 0.1 eV. Lone atoms' binding, nearly all on metals, had a median error of 26% (0.53 eV; always guessing the measured median gives 15%), too strong in 21 of 26, with the right sign in 48 of 62 changes over 0.1 eV. Whether the flat cluster of six is the lower gave the observed wetting in 50 of 59 pairs, and wrongly said 'wets' in 9 and 'does not wet' in 0, while guessing that metals alone are wetted gets 50. No nitride, silica or passivated face was among these. A search of twice the effort from another seed, on 25 random pairs of this sort, ended over 0.1 eV lower for 8 of 129 structures and as much higher for 1 (by at most 1.2 eV, or 11% of that one's binding against free atoms). It found 6 forms that the first hadn't, and missed 3. With a denser mesh (and a metal one layer thicker) or a wider sheet, the binding per atom of 12 clusters of four against free atoms moved by at most 0.09 eV (2%). Heaped less flat moved by at most 0.11 eV (10% of its mean size), but for one case whose new search missed the lowest heap, by 2.0 eV.", "doubts": ["Some of these results are doubtful; see the notes after them."], "energies_eV": {"heaped less flat, for the whole cluster (positive if flat is lower)": {"r²SCAN+rVV10": 3.03, "RPBE": 2.81, "PBEsol": 3.0}, "binding per atom, against lone adatoms": {"r²SCAN+rVV10": 0.26, "RPBE": 0.17, "PBEsol": 0.25}, "binding of the last atom, against a lone adatom": {"r²SCAN+rVV10": 0.4, "RPBE": 0.28, "PBEsol": 0.37}, "energy per atom over the bulk metal": {"r²SCAN+rVV10": -0.02, "RPBE": -0.24, "PBEsol": 0.02}, "binding per atom, against free atoms": {"r²SCAN+rVV10": 7.6, "RPBE": 6.77, "PBEsol": 8.36}, "binding against two clusters, of 2 and 2 atoms": {"r²SCAN+rVV10": 1.0, "RPBE": 0.83, "PBEsol": 0.92}}, "agreement_on_the_sign": {"heaped less flat, for the whole cluster (positive if flat is lower)": "all 3 methods agree", "binding per atom, against lone adatoms": "all 3 methods agree"}, "structures_in_r²SCAN+rVV10": {"surface_cell_ang": [[10.07, 0.0], [-5.04, 8.72]], "flat": {"shape": "a line", "raised_atoms": 0, "distances_between_neighbours_ang": [2.78, 2.82, 2.83], "each_atom's_nearest_in_the_slab_ang": ["W 2.45, W 2.50, W 2.61", "W 2.47, W 2.55, W 2.59", "W 2.47, W 2.54, W 2.59", "W 2.45, W 2.50, W 2.61"], "heights_over_the_clean_slab's_highest_atom_but_H_ang": [1.88, 1.9, 1.9, 1.88], "largest_move_of_a_slab_atom_but_H_ang": 0.08, "bader_charge_e": -3.1, "atoms'_Hirshfeld_moments_muB": [0.0, 0.0, 0.0, 0.0], "moment_of_the_cell_muB": 0.0, "work_function_eV": 4.08, "binding_within_the_cluster_lifted_off_and_frozen_eV": 6.75, "binding_of_that_frozen_cluster_to_the_slab_eV": 23.66, "distance_to_its_periodic_image_ang": 5.0, "atoms_from_its_middle_ang": ["Ir -3.65 -2.12 -0.01", "Ir -1.21 -0.68 0.01", "Ir 1.20 0.70 0.01", "Ir 3.66 2.10 -0.01"], "nearest_slab_atoms_ang": ["W -2.98 -3.57 -1.86", "W 4.58 0.80 -1.86", "W 2.06 -0.69 -1.84", "W -0.44 -2.13 -1.84", "W 1.99 2.31 -1.87", "W -2.99 -0.57 -1.87", "W -0.51 0.89 -1.87", "W 4.54 3.72 -1.86", "W -5.49 -2.08 -1.86", "C -3.83 -2.08 -3.24", "C 3.71 2.28 -3.24", "C 1.19 0.83 -3.25", "C -1.32 -0.62 -3.25"]}, "heaped": {"shape": "three-dimensional", "raised_atoms": 1, "distances_between_neighbours_ang": [2.42, 2.46, 2.61, 2.63], "each_atom's_nearest_in_the_slab_ang": ["W 3.48", "W 2.38, W 2.59, W 2.70", "W 2.37, W 2.57", "W 2.47, W 2.53, W 2.59"], "heights_over_the_clean_slab's_highest_atom_but_H_ang": [3.4, 1.92, 1.93, 1.91], "largest_move_of_a_slab_atom_but_H_ang": 0.15, "bader_charge_e": -2.34, "atoms'_Hirshfeld_moments_muB": [0.4, 0.0, 0.1, 0.0], "moment_of_the_cell_muB": 0.5, "work_function_eV": 4.64, "binding_within_the_cluster_lifted_off_and_frozen_eV": 10.76, "binding_of_that_frozen_cluster_to_the_slab_eV": 16.62, "distance_to_its_periodic_image_ang": 6.6, "atoms_from_its_middle_ang": ["Ir 0.16 -0.29 1.11", "Ir 1.64 -1.49 -0.37", "Ir -1.96 0.10 -0.36", "Ir 0.16 1.67 -0.38"], "nearest_slab_atoms_ang": ["W -1.56 -1.27 -2.25", "W 0.96 -2.74 -2.28", "W 1.12 0.29 -2.19", "W -1.53 1.78 -2.27", "W 1.02 3.22 -2.27", "W 3.56 -1.17 -2.24", "W -4.02 0.28 -2.23", "C 0.17 1.73 -3.64", "C -2.35 0.24 -3.63"]}}, "lone_adatom": {"binding_against_the_free_atom_eV": {"r²SCAN+rVV10": 7.34, "RPBE": 6.6, "PBEsol": 8.11}, "in_r²SCAN+rVV10": {"each_atom's_nearest_in_the_slab_ang": ["W 2.49, W 2.49, W 2.49"], "heights_over_the_clean_slab's_highest_atom_but_H_ang": [1.85], "largest_move_of_a_slab_atom_but_H_ang": 0.06, "bader_charge_e": -0.84, "atoms'_Hirshfeld_moments_muB": [0.4], "moment_of_the_cell_muB": 1.1, "work_function_eV": 4.61}}, "free_atom's_unpaired_electrons": {"r²SCAN+rVV10": 3.0, "RPBE": 3.0, "PBEsol": 3.0}, "bulk_metal_cohesive_energy_eV": {"r²SCAN+rVV10": 7.58, "RPBE": 6.53, "PBEsol": 8.38}, "clean_slab_in_r²SCAN+rVV10": {"work_function_eV": 5.18}, "other_runs": "Those of the lone adatom, the clean slab and the other references are in this pair's record of two atoms, and each smaller cluster's in its own.", "notes_on_the_results": {"doubts": ["With 4 Ir a learned potential gave a lower structure that came too near its periodic image, such as an endless chain, so a larger cell may hold a lower and longer shape."]}, "run_times": ["relaxations with a learned potential, and not DFT, 5 runs (88 atoms): 1 to 16 s each on one shared H100.", "search for a cluster's structures on the learned potential PET-MAD-S v1.6.0 (88 atoms): 510 s on 8 vCPUs (AMD EPYC).", "search for a cluster's structures on the learned potential PET-OMat-S v1.0.0 (88 atoms): 269 s on 8 vCPUs (AMD EPYC).", "r²SCAN+rVV10 points of a first look at a cluster, in the DFT code, 12 runs (88 atoms): 182 to 394 s each on 8 vCPUs (AMD EPYC, Intel Xeon).", "r²SCAN+rVV10 points of a first look at a cluster (first steps chosen on PET-MAD-S v1.6.0, corrected to them), in the DFT code, 6 runs (88 atoms): 162 to 432 s each on 8 vCPUs (AMD EPYC, Intel Xeon).", "r²SCAN+rVV10 points of a first look at a cluster (first steps chosen on PET-OMat-S v1.0.0, corrected to them), in the DFT code (88 atoms): 309 s on 8 vCPUs (Intel Xeon).", "r²SCAN+rVV10 points that relax a cluster, with the search for lower states (first steps chosen on PET-OMat-S v1.0.0, corrected to them), in the DFT code (88 atoms): 658 s on 16 vCPUs (AMD EPYC).", "r²SCAN+rVV10 points that relax a cluster, with the search for lower states (first steps chosen on PET-MAD-S v1.6.0, corrected to them), in the DFT code, 2 runs (88 atoms): 1,660 to 2,465 s each on 16 vCPUs (Intel Xeon).", "RPBE points that relax a cluster, with the search for lower states (first steps chosen on PET-OMat-S v1.0.0, corrected to them), in the DFT code (88 atoms): 399 s on 16 vCPUs (Intel Xeon).", "PBEsol points that relax a cluster, with the search for lower states (first steps chosen on PET-OMat-S v1.0.0, corrected to them), in the DFT code (88 atoms): 245 s on 16 vCPUs (Intel Xeon).", "r²SCAN+rVV10 single points of a cluster lifted off its slab, with the search for lower states, in the DFT code, 2 runs (4 atoms): 861 to 1,415 s each on 8 vCPUs (AMD EPYC, Intel Xeon).", "RPBE points that relax a cluster, with the search for lower states (first steps chosen on PET-MAD-S v1.6.0, corrected to them), in the DFT code (88 atoms): 406 s on 16 vCPUs (Intel Xeon).", "PBEsol points that relax a cluster, with the search for lower states (first steps chosen on PET-MAD-S v1.6.0, corrected to them), in the DFT code (88 atoms): 210 s on 16 vCPUs (AMD EPYC)."]}